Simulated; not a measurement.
{"material": "amorphous Si₈₂Mg₁₈ oxide", "family": "silicate, aluminate and oxynitride glasses", "design": {"Al": 0, "Mg": 18, "Sr": 0, "La": 0, "Y": 0, "Sc": 0, "Ta": 0, "Ti": 0, "nitrogen": 0}, "nominal_atomic_percent": {"Si": 29.08, "Mg": 6.38, "O": 64.54}, "method": "One small cell of this glass, which a learned potential quenched from the melt. r²SCAN in the DFT code relaxed the atoms without spin, in a cell whose volume the potential had set, and HSE06 was run on the result. A gap lies between a cell's highest filled and lowest empty levels at Γ, so tail and defect states count. The formation energy is from the elements' crystals and O₂ and N₂ molecules, with no correction. The quench is many orders of magnitude faster than any real melt's, and the glass has no hydrogen or pores, so a deposited film may be denser or lighter. This composition may crystallise or unmix when it is really melted.", "check_against_measurements": "None of these values has been checked against measurements.", "atoms_in_the_cell": {"Mg": 5, "O": 51, "Si": 23}, "shows_crystalline_order": false, "formation_energy_ev_per_atom": -2.899, "r2scan_gap_ev": 4.209, "hse06_gap_ev": 5.306, "relaxation": {"converged": true, "steps": 8, "energy_change_ev": -0.119, "largest_force_left_ev_per_angstrom": 0.017}, "structure_from_the_learned_potential": {"cubic_cell_side_angstrom": 10.512, "positions_angstrom": {"Mg": [[7.917, 1.923, 10.371], [8.789, 4.296, 2.159], [2.651, 7.851, 4.409], [5.995, 6.222, 4.245], [8.747, 4.351, 5.678]], "O": [[3.962, 6.364, 4.229], [8.308, 0.636, 7.235], [6.396, 1.841, 9.17], [6.363, 4.39, 8.63], [3.828, 2.148, 1.048], [2.549, 4.462, 0.829], [9.082, 2.396, 2.452], [10.094, 3.834, 6.977], [5.773, 7.031, 7.758], [8.382, 7.51, 7.253], [9.837, 9.423, 8.396], [4.391, 9.037, 6.898], [4.096, 4.023, 5.288], [6.856, 6.278, 10.462], [10.077, 8.915, 5.805], [3.413, 9.946, 0.775], [1.484, 1.239, 0.419], [1.849, 4.638, 3.833], [9.649, 4.965, 4.009], [10.239, 0.511, 4.114], [6.329, 8.024, 5.442], [4.942, 8.879, 9.478], [1.003, 7.078, 3.903], [1.524, 2.771, 8.672], [8.164, 1.858, 4.841], [9.9, 1.482, 9.21], [4.208, 4.115, 2.784], [0.252, 5.459, 1.834], [3.127, 7.243, 8.426], [1.999, 2.861, 6.229], [5.928, 10.206, 1.21], [3.775, 1.37, 5.25], [0.358, 0.673, 6.763], [6.875, 6.034, 2.57], [1.925, 5.077, 7.559], [6.252, 0.169, 5.75], [8.39, 0.168, 0.4], [7.692, 8.306, 1.499], [0.57, 7.291, 7.62], [4.279, 9.482, 4.371], [6.789, 2.702, 6.673], [7.169, 5.654, 5.786], [7.747, 3.85, 0.442], [5.117, 7.761, 1.324], [4.393, 2.738, 7.532], [1.903, 9.872, 4.988], [2.683, 0.689, 2.879], [7.898, 10.512, 2.998], [0.168, 3.587, 0.152], [5.09, 4.373, 0.346], [1.124, 6.055, 9.872]], "Si": [[8.881, 1.216, 3.484], [5.939, 2.892, 8.086], [1.121, 3.654, 7.33], [5.367, 9.355, 5.632], [6.644, 7.073, 1.364], [1.707, 6.43, 8.386], [3.937, 3.75, 1.244], [4.844, 9.198, 0.555], [3.446, 4.825, 4.036], [7.358, 1.299, 6.127], [7.542, 9.939, 1.495], [0.542, 5.613, 3.504], [6.56, 4.686, 10.23], [1.049, 4.92, 0.516], [9.835, 8.236, 7.278], [9.739, 0.458, 7.936], [0.343, 10.283, 5.392], [6.97, 6.992, 6.656], [3.588, 2.742, 6.13], [3.16, 0.225, 4.329], [4.543, 8.015, 8.184], [0.685, 2.228, 9.915], [2.844, 0.876, 1.258]]}}, "structure_relaxed_by_dft": {"cubic_cell_side_angstrom": 10.512, "positions_angstrom": {"Mg": [[7.864, 1.93, 10.408], [8.766, 4.287, 2.16], [2.645, 7.856, 4.322], [5.999, 6.264, 4.206], [8.798, 4.419, 5.704]], "O": [[3.965, 6.384, 4.227], [8.281, 0.64, 7.308], [6.352, 1.859, 9.205], [6.361, 4.399, 8.626], [3.911, 2.141, 1.096], [2.522, 4.38, 0.867], [9.009, 2.395, 2.507], [10.108, 3.842, 6.987], [5.75, 7.033, 7.741], [8.357, 7.521, 7.24], [9.844, 9.407, 8.398], [4.369, 9.033, 6.912], [4.088, 4.037, 5.281], [6.835, 6.293, 10.442], [10.097, 8.879, 5.817], [3.459, 9.959, 0.808], [1.553, 1.258, 0.412], [1.853, 4.668, 3.83], [9.653, 4.99, 4.016], [10.215, 0.467, 4.086], [6.299, 8.032, 5.426], [4.916, 8.841, 9.49], [0.998, 7.1, 3.835], [1.561, 2.814, 8.682], [8.154, 1.78, 4.876], [9.963, 1.463, 9.199], [4.248, 4.182, 2.78], [0.232, 5.431, 1.821], [3.09, 7.243, 8.405], [1.989, 2.857, 6.208], [6.005, 10.225, 1.102], [3.782, 1.379, 5.261], [0.31, 0.66, 6.734], [6.909, 6.041, 2.552], [1.936, 5.081, 7.499], [6.232, 0.157, 5.816], [8.476, 0.224, 0.436], [7.738, 8.308, 1.424], [0.509, 7.225, 7.654], [4.265, 9.498, 4.374], [6.772, 2.701, 6.692], [7.162, 5.675, 5.768], [7.715, 3.857, 0.45], [5.158, 7.796, 1.364], [4.381, 2.748, 7.539], [1.892, 9.878, 4.977], [2.683, 0.713, 2.887], [7.879, 10.473, 2.987], [0.148, 3.541, 0.162], [5.079, 4.378, 0.324], [1.156, 5.984, 9.87]], "Si": [[8.838, 1.181, 3.493], [5.928, 2.897, 8.107], [1.128, 3.656, 7.325], [5.341, 9.357, 5.651], [6.677, 7.083, 1.348], [1.691, 6.393, 8.385], [3.957, 3.756, 1.251], [4.886, 9.208, 0.561], [3.446, 4.846, 4.028], [7.346, 1.29, 6.174], [7.603, 9.938, 1.453], [0.536, 5.624, 3.482], [6.552, 4.703, 10.225], [1.039, 4.867, 0.526], [9.82, 8.223, 7.29], [9.739, 0.445, 7.951], [0.315, 10.261, 5.375], [6.947, 7.003, 6.645], [3.588, 2.762, 6.136], [3.147, 0.245, 4.343], [4.513, 8.0, 8.189], [0.72, 2.221, 9.907], [2.898, 0.897, 1.266]]}}, "run_times": ["a learned potential's quench at 7 K/ps in LAMMPS, 4 melts to a run, 4 runs (398 to 401 atoms): 4,065 to 4,146 s each on 4 vCPUs (AMD EPYC).", "a learned potential's quench of 6 small cells in LAMMPS (79 atoms): 232 s on 4 vCPUs (AMD EPYC).", "r²SCAN relaxation, 6 runs (79 atoms): 32 to 89 s each on 16 vCPUs (Intel Xeon).", "r²SCAN single point, 6 runs (79 atoms): 9 to 13 s each on 16 vCPUs (Intel Xeon).", "HSE06 single point, 6 runs (79 atoms): 25 to 46 s each on 16 vCPUs (Intel Xeon)."]}